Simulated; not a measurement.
{"material": "P31c Si₃N₄(10-10) on R-3 ZnSnF₆(01-12)", "family": "junctions of semiconductors and insulators", "design": {"substrate": "ZnSnF6", "film": "Si3N4 P31c", "fit": 1}, "method": "One abrupt interface between two stoichiometric slabs in vacuum, at 0 K, with the film strained to the substrate. Indices are on the axes of each space group's standard setting. Each crystal was relaxed beforehand in r²SCAN+rVV10 in VASP. The learned potential PET-MAD ranked its faces and endings, and with D3 chose the arrangement, and but for magnetic metals and some other magnets set the film's thinning and inner displacements and each slab's far face, which DFT holds as they are. r²SCAN+rVV10 in our DFT code (PAW, 480 eV, dipole correction) relaxed up to 6 Å on each side of the interface, and the same atoms of each slab alone, for up to three pairs of endings. The values are those of the pair with the highest work of separation less the cost of its two cuts, which is the potential's less what the bare slabs gain in DFT. Band edges are those of the unstrained bulk crystals in HSE06, plus any spin–orbit shift from r²SCAN in VASP, lined up by the atoms' potentials in each slab's middle, and followed to the interface along any field there.", "check_against_measurements": {"summary": "The valence offsets were compared with published measurements on 103 pairs, whatever face was measured, and the conduction offsets on 40, many of them derived from measured gaps. They were 0.91 and 0.93 eV off (root mean square). Half of the valence offsets were within 0.38 eV, but 19 missed by over 1 eV, and the worst by 3.9 eV. Sorted afterwards, those with a face that is said to be made neutral by a partly filled plane, or with a warning of a field, did no better than predicting no change, and those with a gap of over 6 eV were about 1.2 eV off. The work and the dipole are unchecked. About a fifth of the library was added after this comparison: most of its magnets, ordered alloys and semimetals, every crystal of over 24 atoms, and those with Pr, Nd or a noble gas.", "properties": {"valence offset": {"bar": "missed, with a mean error in a change of 0.92 eV, against a bar of 0.35 and 1.76 for predicting no change", "least_change_taken_as_resolved": "0.95 eV"}, "conduction offset": {"bar": "missed, with a mean error in a change of 0.70 eV, against a bar of 0.35 and 1.42 for predicting no change", "least_change_taken_as_resolved": "0.95 eV"}}}, "known_limit": "Our DFT code often warns that a k-mesh, which is shifted off Γ, lacks the crystal's symmetry. For 107 bulk crystals with that warning, the HSE06 gaps were within 0.1 eV of VASP's. Its effect on the slabs is untested.", "warnings": ["Only those faces of Si₃N₄ that have small cells were tried, so it may have one of lower energy.", "Nothing tests how far the two crystals would react in time, or whether this interface could be grown. Other faces, endings or oxygen contents can give very different values."], "caution": "Some of these results are doubtful; see the notes after them.", "substrate": {"formula": "ZnSnF6", "space_group": "R-3", "lattice_lengths_A": [5.0, 5.0, 13.991], "face": "(01-12)", "cells_in_the_ending": 1, "outer_planes_before_relaxing": "F, F₂ at 1.3 Å, ZnSn at 1.8 Å, F₂ at 2.4 Å (the cut goes through a plane of F₂, and leaves it partly filled, with F)", "on_the_relaxed_bare_face": "each element's outermost atom lies at a depth of 0.0 Å for F, 1.7 Å for Sn and 2.0 Å for Zn", "hse06_gap_eV": 6.33, "r2scan_rvv10_gap_without_spin_orbit_coupling_eV": 4.55, "spin_orbit_coupling_included": true, "bare_ionisation_energy_eV": 11.96, "bare_electron_affinity_eV": 5.64}, "film": {"formula": "Si3N4", "space_group": "P31c", "lattice_lengths_A": [7.744, 7.744, 5.614], "face": "(10-10)", "cells_in_the_ending": 1, "outer_planes_before_relaxing": "N₂, Si₂N at 0.5 Å, Si at 1.1 Å, Si at 1.7 Å (the cut goes through a plane of N₄, and leaves it partly filled, with N₂)", "on_the_relaxed_bare_face": "each element's outermost atom lies at a depth of 0.0 Å for N and 0.7 Å for Si", "note": "The lattice lengths are the unstrained crystal's, and the bare levels the strained film's.", "hse06_gap_eV": 6.14, "r2scan_rvv10_gap_without_spin_orbit_coupling_eV": 5.31, "spin_orbit_coupling_included": false, "bare_ionisation_energy_eV": 8.3, "bare_electron_affinity_eV": 2.15}, "fit": "2 cells of Si₃N₄(10-10) on 3 of ZnSnF₆(01-12), with [0001] along [01-1-1], in 82.3 Å² and 288 atoms; the film is strained by −2.3% and −3.1% in the plane and +1.8% along its normal", "values": {"valence_offset_eV": 2.38, "conduction_offset_eV": 2.19, "work_of_separation_J_per_m2": 1.81, "shortest_distance_across_A": 1.59, "interface_dipole_eV": -1.29, "alignment": "staggered (type II), with the lower conduction edge in ZnSnF₆ and the higher valence edge in Si₃N₄"}, "standard_errors": {}, "definitions": {"valence_offset_eV": "The film's valence edge less the substrate's.", "conduction_offset_eV": "The film's conduction edge less the substrate's.", "work_of_separation_J_per_m2": "The energy to part the interface into two relaxed slabs, with the film still strained.", "shortest_distance_across_A": "The shortest distance between an atom of the substrate and one of the film.", "interface_dipole_eV": "How far joining raises the film's levels against the substrate's, from where a common vacuum level puts them."}, "search": ["the learned potential PET-MAD, with D3's dispersion, relaxed 64 placings of 2 pairs of endings, and has a work of separation of 1.81 J/m² for this one", "ZnSnF₆ ends, before relaxing and in one cell of its face, in F, F₂ at 1.3 Å, ZnSn at 1.8 Å, F₂ at 2.4 Å (the cut goes through a plane of F₂, and leaves it partly filled, with F)", "Si₃N₄ ends, before relaxing and in one cell of its face, in N₂, Si₂N at 0.5 Å, Si at 1.1 Å, Si at 1.7 Å (the cut goes through a plane of N₄, and leaves it partly filled, with N₂)"], "other_endings": ["in the same DFT with Si₃N₄ ending in Si, SiN at 0.7 Å, N₄ at 1.2 Å, Si at 1.7 Å (the cut goes through a plane of Si₂, and leaves it partly filled, with Si), which ranks 0.72 J/m² behind: valence offset +4.54 eV, conduction offset +4.36 eV, dipole −0.98 eV and work of separation 1.29 J/m², with a bare ionisation energy of 6.44 eV for Si₃N₄ and Si–F nearest across (its joined cell's furthest atom, of F, moved 2.45 Å; less sure, for states deep in a bare slab's gap, a rearranged joined cell and the start of a reaction or of mixing)"], "bonding": "shortest distance across 1.59 Å (Si–F, the film's atom first); contacts within 1.17 times their covalent radii and 0.7 Å of both atoms' shortest: Si–F 3.6 per nm² at 1.59–1.62 Å, N–Zn 2.4 per nm² at 2.10–2.23 Å, N–Sn 3.6 per nm² at 2.10–2.17 Å", "structure": {"cell_A": [[0.0, 5.485, 0.0], [-15.0, 0.0, 0.0], [0.0, 0.0, 53.76]], "symbols": "F F F Zn Sn F F F F F F Zn Sn F F F F F F Zn Sn F F F F F F Zn Sn F F F F F F Zn Sn F F F F F F Zn Sn F F F F F F Zn Sn F F F F F F Zn Sn F F F F F F Zn Sn F F F F F F Zn Sn F F F F F F Zn Sn F F F F F F Zn Sn F F F F F F Zn Sn F F F F F F Zn Sn F F F F F F Zn Sn F F F N N N Si Si Si Si N N N N N Si Si Si Si N N N N N Si Si Si Si N N N N N N Si Si Si Si N N N N N Si Si Si Si N N N N N Si Si Si Si N N N N N N Si Si Si Si N N N N N Si Si Si Si N N N N N Si Si Si Si N N N N N N Si Si Si Si N N N N N Si Si Si Si N N N N N Si Si Si Si N N N N N N Si Si Si Si N N N N N Si Si Si Si N N N N N Si Si Si Si N N N N N N Si Si Si Si N N N N N Si Si Si Si N N N N N Si Si Si Si N N N", "substrate_atoms": 120, "positions_from_the_learned_potential_A": [[-6.79, 4.76, 7.2], [-8.51, 2.9, 8.45], [-9.15, 0.16, 8.51], [-4.99, 1.8, 9.15], [-7.52, 4.57, 8.95], [-5.96, 3.46, 9.53], [-6.63, 0.79, 9.54], [-8.17, 4.37, 10.82], [-9.21, 1.62, 10.96], [-5.87, 5.19, 12.19], [-6.59, 2.42, 12.2], [-7.5, 4.13, 12.75], [-5.0, 1.39, 12.75], [-8.39, 0.37, 13.29], [-9.13, 3.08, 13.3], [-5.74, 1.16, 14.57], [-6.76, 3.89, 14.61], [-8.37, 1.98, 15.89], [-9.11, 4.69, 15.89], [-5.0, 0.93, 16.43], [-7.5, 3.67, 16.43], [-5.89, 2.65, 16.97], [-6.63, 5.36, 16.98], [-8.24, 3.44, 18.26], [-9.26, 0.69, 18.29], [-5.87, 4.26, 19.57], [-6.61, 1.48, 19.57], [-7.5, 3.21, 20.15], [-5.0, 0.46, 20.07], [-8.38, 4.94, 20.64], [-9.13, 2.17, 20.66], [-5.84, 0.27, 21.84], [-6.98, 3.11, 22.15], [-8.89, 1.5, 23.54], [-8.96, 4.29, 23.46], [-10.34, 0.14, 23.97], [-7.65, 2.95, 24.03], [-6.32, 1.49, 24.13], [-6.19, 4.3, 24.58], [-8.11, 0.49, 25.92], [-1.79, 4.76, 7.2], [-3.51, 2.9, 8.45], [-4.15, 0.16, 8.51], [-14.99, 1.8, 9.15], [-2.52, 4.57, 8.95], [-0.96, 3.46, 9.53], [-1.63, 0.79, 9.54], [-3.17, 4.37, 10.82], [-4.21, 1.62, 10.96], [-0.87, 5.19, 12.19], [-1.59, 2.42, 12.2], [-2.5, 4.13, 12.75], [-0.0, 1.39, 12.75], [-3.39, 0.37, 13.29], [-4.13, 3.08, 13.3], [-0.74, 1.16, 14.57], [-1.76, 3.89, 14.61], [-3.37, 1.98, 15.89], [-4.11, 4.69, 15.89], [-0.0, 0.93, 16.43], [-2.5, 3.67, 16.43], [-0.89, 2.65, 16.97], [-1.63, 5.36, 16.98], [-3.24, 3.44, 18.26], [-4.26, 0.69, 18.29], [-0.87, 4.26, 19.57], [-1.61, 1.48, 19.57], [-2.5, 3.19, 20.11], [-14.98, 0.47, 20.1], [-3.4, 4.92, 20.67], [-4.13, 2.12, 20.69], [-0.59, 0.32, 21.96], [-1.92, 2.8, 22.05], [-3.69, 1.35, 23.99], [-4.2, 3.84, 23.09], [-5.09, 0.06, 23.6], [-2.58, 3.01, 23.89], [-1.14, 1.79, 24.52], [-1.99, 4.9, 23.79], [-2.86, 1.27, 26.6], [-11.79, 4.76, 7.2], [-13.51, 2.9, 8.45], [-14.15, 0.16, 8.51], [-9.99, 1.8, 9.15], [-12.52, 4.57, 8.95], [-10.96, 3.46, 9.53], [-11.63, 0.79, 9.54], [-13.17, 4.37, 10.82], [-14.21, 1.62, 10.96], [-10.87, 5.19, 12.19], [-11.59, 2.42, 12.2], [-12.5, 4.13, 12.75], [-10.0, 1.39, 12.75], [-13.39, 0.37, 13.29], [-14.13, 3.08, 13.3], [-10.74, 1.16, 14.57], [-11.76, 3.89, 14.61], [-13.37, 1.98, 15.89], [-14.11, 4.69, 15.89], [-10.0, 0.93, 16.43], [-12.5, 3.67, 16.43], [-10.89, 2.65, 16.97], [-11.63, 5.36, 16.98], [-13.24, 3.44, 18.26], [-14.26, 0.69, 18.29], [-10.87, 4.26, 19.57], [-11.61, 1.48, 19.57], [-12.5, 3.2, 20.11], [-10.0, 0.47, 20.11], [-13.38, 4.93, 20.67], [-14.16, 2.19, 20.62], [-10.68, 0.27, 21.94], [-12.0, 2.74, 22.07], [-13.67, 1.17, 23.71], [-14.46, 3.71, 23.26], [-0.15, 5.45, 23.98], [-12.77, 2.9, 23.87], [-11.14, 1.92, 24.54], [-12.1, 4.74, 23.75], [-13.07, 0.47, 26.19], [-9.21, 4.82, 46.02], [-7.1, 1.45, 46.56], [-11.85, 0.63, 46.44], [-13.07, 1.54, 45.9], [-7.9, 0.33, 45.7], [-10.61, 0.36, 45.41], [-9.58, 3.5, 44.76], [-10.32, 1.92, 44.51], [-10.76, 4.61, 44.18], [-13.03, 2.32, 44.32], [-7.62, 0.55, 44.04], [-8.15, 3.39, 43.78], [-7.05, 2.1, 43.53], [-11.63, 2.13, 43.28], [-7.95, 4.84, 42.88], [-10.86, 4.86, 42.53], [-11.89, 0.7, 42.29], [-11.41, 3.32, 41.99], [-9.29, 5.2, 41.9], [-6.74, 1.89, 41.84], [-6.69, 4.62, 41.76], [-5.81, 0.54, 41.35], [-6.82, 3.22, 40.79], [-11.45, 3.22, 40.25], [-9.06, 4.88, 40.24], [-8.29, 3.37, 39.95], [-10.66, 4.62, 39.67], [-5.55, 0.48, 39.64], [-5.55, 3.22, 39.63], [-10.66, 1.88, 39.6], [-8.29, 0.63, 39.33], [-9.06, 2.14, 39.04], [-11.45, 0.48, 39.02], [-6.82, 0.48, 38.49], [-5.83, 3.23, 37.93], [-6.71, 1.85, 37.47], [-6.74, 4.61, 37.45], [-9.26, 2.46, 37.35], [-11.37, 0.59, 37.3], [-11.91, 3.35, 36.98], [-10.8, 2.1, 36.68], [-7.95, 2.1, 36.3], [-11.7, 4.84, 36.14], [-7.05, 4.84, 35.76], [-8.16, 0.61, 35.46], [-7.63, 3.33, 35.15], [-5.51, 5.2, 35.09], [-10.49, 1.87, 34.99], [-10.46, 4.6, 34.97], [-9.58, 0.49, 34.51], [-10.57, 3.22, 33.96], [-7.7, 3.22, 33.42], [-12.81, 4.88, 33.41], [-12.04, 3.37, 33.12], [-6.91, 4.62, 32.85], [-9.3, 0.48, 32.81], [-9.3, 3.22, 32.81], [-6.91, 1.88, 32.77], [-12.04, 0.63, 32.5], [-12.81, 2.14, 32.21], [-7.7, 0.48, 32.2], [-10.56, 0.52, 31.65], [-9.56, 3.3, 31.1], [-10.45, 1.92, 30.65], [-10.48, 4.67, 30.6], [-13.01, 2.46, 30.49], [-7.61, 0.54, 30.5], [-8.11, 3.41, 30.22], [-7.1, 2.08, 29.95], [-11.67, 2.19, 29.45], [-7.82, 4.82, 29.25], [-10.7, 4.93, 28.9], [-11.84, 0.72, 28.58], [-11.32, 3.42, 28.28], [-9.14, 5.08, 28.21], [-7.02, 1.79, 28.32], [-6.55, 4.55, 28.0], [-5.86, 0.65, 27.73], [-6.73, 2.99, 27.12], [-11.44, 3.6, 26.58], [-8.89, 4.72, 26.52], [-8.02, 3.29, 26.07], [-10.43, 4.65, 25.86], [-12.9, 3.15, 25.97], [-1.71, 4.82, 46.02], [-14.6, 1.45, 46.56], [-4.35, 0.63, 46.44], [-5.57, 1.54, 45.9], [-0.4, 0.33, 45.7], [-3.11, 0.36, 45.41], [-2.08, 3.5, 44.76], [-2.82, 1.92, 44.51], [-3.26, 4.61, 44.18], [-5.53, 2.32, 44.32], [-0.12, 0.55, 44.04], [-0.65, 3.39, 43.78], [-14.55, 2.1, 43.53], [-4.13, 2.13, 43.28], [-0.45, 4.84, 42.88], [-3.36, 4.86, 42.53], [-4.39, 0.7, 42.29], [-3.91, 3.32, 41.99], [-1.79, 5.2, 41.9], [-14.24, 1.89, 41.84], [-14.19, 4.62, 41.76], [-13.31, 0.54, 41.35], [-14.32, 3.22, 40.79], [-3.95, 3.22, 40.25], [-1.56, 4.88, 40.24], [-0.79, 3.37, 39.95], [-3.16, 4.62, 39.67], [-13.05, 0.48, 39.64], [-13.05, 3.22, 39.63], [-3.16, 1.88, 39.6], [-0.79, 0.63, 39.33], [-1.56, 2.14, 39.04], [-3.95, 0.48, 39.02], [-14.32, 0.48, 38.49], [-13.33, 3.23, 37.93], [-14.21, 1.85, 37.47], [-14.24, 4.61, 37.45], [-1.76, 2.46, 37.35], [-3.87, 0.59, 37.3], [-4.41, 3.35, 36.98], [-3.3, 2.1, 36.68], [-0.45, 2.1, 36.3], [-4.2, 4.84, 36.14], [-14.55, 4.84, 35.76], [-0.66, 0.61, 35.46], [-0.13, 3.33, 35.15], [-13.01, 5.2, 35.09], [-2.99, 1.87, 34.99], [-2.96, 4.6, 34.97], [-2.08, 0.49, 34.51], [-3.07, 3.22, 33.96], [-0.2, 3.22, 33.42], [-5.31, 4.88, 33.41], [-4.54, 3.37, 33.12], [-14.41, 4.62, 32.85], [-1.8, 0.48, 32.81], [-1.8, 3.22, 32.81], [-14.41, 1.88, 32.77], [-4.54, 0.63, 32.5], [-5.31, 2.14, 32.21], [-0.2, 0.48, 32.2], [-3.06, 0.44, 31.69], [-2.07, 3.21, 31.12], [-2.94, 1.82, 30.7], [-3.0, 4.57, 30.66], [-5.53, 2.46, 30.55], [-0.17, 0.62, 30.43], [-0.66, 3.38, 30.18], [-14.56, 2.14, 29.8], [-4.2, 2.02, 29.59], [-0.44, 4.84, 29.29], [-3.37, 4.72, 28.99], [-4.46, 0.54, 28.76], [-3.83, 3.17, 28.41], [-1.85, 4.98, 28.22], [-14.32, 2.01, 28.06], [-14.1, 4.67, 28.24], [-13.35, 0.62, 27.74], [-14.25, 3.46, 26.97], [-3.85, 2.53, 26.8], [-1.82, 4.47, 26.6], [-0.38, 4.16, 25.9], [-3.15, 3.74, 25.85], [-5.42, 1.93, 26.54]], "relaxed_positions_A": [[-6.79, 4.76, 7.2], [-8.51, 2.9, 8.45], [-9.15, 0.16, 8.51], [-4.99, 1.8, 9.15], [-7.52, 4.57, 8.95], [-5.96, 3.46, 9.53], [-6.63, 0.79, 9.54], [-8.17, 4.37, 10.82], [-9.21, 1.62, 10.96], [-5.87, 5.19, 12.19], [-6.59, 2.42, 12.2], [-7.5, 4.13, 12.75], [-5.0, 1.39, 12.75], [-8.39, 0.37, 13.29], [-9.13, 3.08, 13.3], [-5.74, 1.16, 14.57], [-6.76, 3.89, 14.61], [-8.37, 1.98, 15.89], [-9.11, 4.69, 15.89], [-5.0, 0.93, 16.43], [-7.5, 3.67, 16.43], [-5.89, 2.65, 16.97], [-6.63, 5.36, 16.98], [-8.24, 3.44, 18.26], [-9.26, 0.69, 18.29], [-5.87, 4.26, 19.57], [-6.61, 1.48, 19.57], [-7.5, 3.2, 20.17], [-5.0, 0.46, 20.07], [-8.38, 4.95, 20.61], [-9.14, 2.17, 20.64], [-5.84, 0.26, 21.84], [-6.97, 3.08, 22.14], [-8.87, 1.47, 23.51], [-8.97, 4.25, 23.4], [-10.34, 0.1, 23.96], [-7.65, 2.92, 24.02], [-6.31, 1.49, 24.12], [-6.18, 4.28, 24.54], [-8.13, 0.48, 25.88], [-1.79, 4.76, 7.2], [-3.51, 2.9, 8.45], [-4.15, 0.16, 8.51], [-14.99, 1.8, 9.15], [-2.52, 4.57, 8.95], [-0.96, 3.46, 9.53], [-1.63, 0.79, 9.54], [-3.17, 4.37, 10.82], [-4.21, 1.62, 10.96], [-0.87, 5.19, 12.19], [-1.59, 2.42, 12.2], [-2.5, 4.13, 12.75], [0.0, 1.39, 12.75], [-3.39, 0.37, 13.29], [-4.13, 3.08, 13.3], [-0.74, 1.16, 14.57], [-1.76, 3.89, 14.61], [-3.37, 1.98, 15.89], [-4.11, 4.69, 15.89], [0.0, 0.93, 16.43], [-2.5, 3.67, 16.43], [-0.89, 2.65, 16.97], [-1.63, 5.36, 16.98], [-3.24, 3.44, 18.26], [-4.26, 0.69, 18.29], [-0.87, 4.26, 19.57], [-1.61, 1.48, 19.57], [-2.49, 3.19, 20.13], [-14.98, 0.46, 20.11], [-3.41, 4.92, 20.66], [-4.13, 2.12, 20.67], [-0.59, 0.31, 21.95], [-1.91, 2.78, 22.05], [-3.69, 1.35, 23.94], [-4.19, 3.82, 23.06], [-5.08, 0.04, 23.58], [-2.57, 3.0, 23.88], [-1.14, 1.77, 24.52], [-1.98, 4.88, 23.75], [-2.86, 1.29, 26.57], [-11.79, 4.76, 7.2], [-13.51, 2.9, 8.45], [-14.15, 0.16, 8.51], [-9.99, 1.8, 9.15], [-12.52, 4.57, 8.95], [-10.96, 3.46, 9.53], [-11.63, 0.79, 9.54], [-13.17, 4.37, 10.82], [-14.21, 1.62, 10.96], [-10.87, 5.19, 12.19], [-11.59, 2.42, 12.2], [-12.5, 4.13, 12.75], [-10.0, 1.39, 12.75], [-13.39, 0.37, 13.29], [-14.13, 3.08, 13.3], [-10.74, 1.16, 14.57], [-11.76, 3.89, 14.61], [-13.37, 1.98, 15.89], [-14.11, 4.69, 15.89], [-10.0, 0.93, 16.43], [-12.5, 3.67, 16.43], [-10.89, 2.65, 16.97], [-11.63, 5.36, 16.98], [-13.24, 3.44, 18.26], [-14.26, 0.69, 18.29], [-10.87, 4.26, 19.57], [-11.61, 1.48, 19.57], [-12.49, 3.2, 20.12], [-10.0, 0.47, 20.11], [-13.37, 4.93, 20.64], [-14.16, 2.19, 20.59], [-10.69, 0.26, 21.93], [-12.02, 2.72, 22.05], [-13.7, 1.15, 23.69], [-14.47, 3.68, 23.23], [-0.13, 5.39, 24.03], [-12.78, 2.87, 23.86], [-11.13, 1.9, 24.49], [-12.12, 4.71, 23.71], [-13.08, 0.48, 26.17], [-9.2, 4.82, 46.02], [-7.1, 1.45, 46.56], [-11.85, 0.63, 46.44], [-13.07, 1.54, 45.89], [-7.9, 0.33, 45.7], [-10.61, 0.36, 45.4], [-9.58, 3.5, 44.75], [-10.32, 1.92, 44.5], [-10.75, 4.61, 44.18], [-13.03, 2.32, 44.32], [-7.62, 0.55, 44.03], [-8.15, 3.39, 43.78], [-7.05, 2.1, 43.53], [-11.63, 2.13, 43.27], [-7.95, 4.84, 42.88], [-10.86, 4.86, 42.53], [-11.89, 0.7, 42.28], [-11.41, 3.32, 41.99], [-9.29, 5.2, 41.9], [-6.74, 1.9, 41.84], [-6.69, 4.62, 41.75], [-5.81, 0.54, 41.34], [-6.81, 3.22, 40.78], [-11.45, 3.22, 40.25], [-9.06, 4.88, 40.23], [-8.29, 3.37, 39.94], [-10.66, 4.62, 39.67], [-5.55, 0.48, 39.64], [-5.55, 3.22, 39.63], [-10.65, 1.88, 39.6], [-8.29, 0.63, 39.33], [-9.06, 2.14, 39.03], [-11.45, 0.48, 39.02], [-6.81, 0.48, 38.48], [-5.83, 3.23, 37.93], [-6.71, 1.86, 37.47], [-6.74, 4.61, 37.45], [-9.26, 2.46, 37.35], [-11.37, 0.59, 37.3], [-11.91, 3.35, 36.98], [-10.79, 2.1, 36.68], [-7.95, 2.1, 36.3], [-11.7, 4.84, 36.14], [-7.04, 4.84, 35.76], [-8.16, 0.61, 35.46], [-7.62, 3.33, 35.14], [-5.51, 5.2, 35.09], [-10.49, 1.87, 34.99], [-10.46, 4.6, 34.97], [-9.58, 0.49, 34.51], [-10.56, 3.22, 33.95], [-7.7, 3.22, 33.42], [-12.81, 4.88, 33.4], [-12.04, 3.37, 33.12], [-6.9, 4.62, 32.84], [-9.3, 0.48, 32.81], [-9.3, 3.22, 32.8], [-6.9, 1.88, 32.77], [-12.04, 0.63, 32.5], [-12.81, 2.14, 32.21], [-7.7, 0.48, 32.19], [-10.56, 0.52, 31.64], [-9.57, 3.3, 31.1], [-10.45, 1.92, 30.64], [-10.48, 4.68, 30.59], [-13.01, 2.45, 30.49], [-7.62, 0.54, 30.49], [-8.12, 3.41, 30.21], [-7.1, 2.09, 29.94], [-11.67, 2.19, 29.44], [-7.83, 4.82, 29.25], [-10.71, 4.93, 28.89], [-11.83, 0.72, 28.56], [-11.33, 3.43, 28.27], [-9.15, 5.08, 28.2], [-7.01, 1.79, 28.31], [-6.56, 4.56, 27.97], [-5.85, 0.66, 27.72], [-6.74, 2.99, 27.11], [-11.45, 3.59, 26.56], [-8.9, 4.71, 26.51], [-8.02, 3.29, 26.05], [-10.43, 4.63, 25.83], [-12.91, 3.14, 25.95], [-1.7, 4.82, 46.02], [-14.6, 1.45, 46.56], [-4.35, 0.63, 46.44], [-5.57, 1.54, 45.89], [-0.4, 0.33, 45.7], [-3.11, 0.36, 45.4], [-2.08, 3.5, 44.75], [-2.82, 1.92, 44.5], [-3.25, 4.61, 44.18], [-5.53, 2.32, 44.32], [-0.12, 0.55, 44.03], [-0.65, 3.39, 43.78], [-14.55, 2.1, 43.53], [-4.13, 2.13, 43.27], [-0.45, 4.84, 42.88], [-3.36, 4.86, 42.53], [-4.39, 0.7, 42.28], [-3.91, 3.32, 41.99], [-1.79, 5.2, 41.9], [-14.24, 1.9, 41.84], [-14.19, 4.62, 41.75], [-13.31, 0.54, 41.34], [-14.31, 3.22, 40.78], [-3.95, 3.22, 40.25], [-1.56, 4.88, 40.23], [-0.79, 3.37, 39.94], [-3.15, 4.62, 39.67], [-13.05, 0.48, 39.64], [-13.05, 3.22, 39.63], [-3.15, 1.88, 39.6], [-0.79, 0.63, 39.33], [-1.56, 2.14, 39.03], [-3.95, 0.48, 39.02], [-14.31, 0.48, 38.48], [-13.33, 3.23, 37.93], [-14.21, 1.86, 37.47], [-14.24, 4.61, 37.45], [-1.76, 2.46, 37.35], [-3.87, 0.59, 37.3], [-4.41, 3.35, 36.98], [-3.29, 2.1, 36.68], [-0.45, 2.1, 36.3], [-4.2, 4.84, 36.14], [-14.54, 4.84, 35.76], [-0.66, 0.61, 35.46], [-0.12, 3.33, 35.14], [-13.01, 5.2, 35.09], [-2.99, 1.87, 34.99], [-2.96, 4.6, 34.97], [-2.08, 0.49, 34.51], [-3.06, 3.22, 33.95], [-0.2, 3.22, 33.42], [-5.31, 4.88, 33.4], [-4.54, 3.37, 33.12], [-14.4, 4.62, 32.84], [-1.8, 0.48, 32.81], [-1.8, 3.22, 32.8], [-14.4, 1.88, 32.77], [-4.54, 0.63, 32.5], [-5.31, 2.14, 32.21], [-0.2, 0.48, 32.19], [-3.06, 0.44, 31.68], [-2.07, 3.22, 31.11], [-2.93, 1.82, 30.69], [-3.01, 4.57, 30.65], [-5.53, 2.45, 30.54], [-0.17, 0.62, 30.42], [-0.66, 3.39, 30.17], [-14.56, 2.14, 29.79], [-4.2, 2.02, 29.58], [-0.45, 4.85, 29.27], [-3.37, 4.72, 28.97], [-4.45, 0.53, 28.74], [-3.83, 3.18, 28.39], [-1.84, 4.98, 28.19], [-14.32, 2.02, 28.05], [-14.12, 4.67, 28.21], [-13.35, 0.63, 27.73], [-14.25, 3.46, 26.95], [-3.86, 2.54, 26.78], [-1.82, 4.48, 26.57], [-0.38, 4.16, 25.87], [-3.16, 3.75, 25.83], [-5.42, 1.93, 26.52]], "largest_force_eV_per_A": 0.061}, "notes_on_the_results": {"warnings": ["ZnSnF₆'s bare levels, and so the dipole, are those of its partly filled plane, and may be far from a real surface's. So may the line-up, where the crystals hardly bond.", "Si₃N₄'s bare levels, and so the dipole, are those of its partly filled plane, and may be far from a real surface's. So may the line-up, where the crystals hardly bond.", "The joined cell has rearranged, moving an atom of F in ZnSnF₆ by 2.1 Å and an atom of N in Si₃N₄ by 1.4 Å, and another search could end elsewhere.", "The crystals have begun to react or mix, and the values include that. These atoms have lost at least half of their shortest bonds to their own crystal, and are bonded to the other: 3 F of ZnSnF₆ (from Sn to Si).", "Alone, the slab of Si₃N₄ has rearranged, moving an atom of N by 1.2 Å. Its bare levels are that slab's, and the work is measured against it."]}, "run_times": ["structure search with the learned potential PET-MAD and D3 (288 atoms): 1,647 s on 16 vCPUs (AMD EPYC).", "r²SCAN+rVV10 potentials and edges of a bulk crystal in our DFT code, 2 runs (8 to 28 atoms): 4 to 8 s each on 16 vCPUs (AMD EPYC).", "HSE06 band edges of a bulk crystal in our DFT code, 2 runs (8 to 28 atoms): 12 to 13 s each on 16 vCPUs (AMD EPYC).", "r²SCAN+rVV10 relaxation of a slab in our DFT code, 5 runs (120 to 288 atoms): 134 to 2,652 s each on 16 vCPUs (AMD EPYC, Intel Xeon).", "r²SCAN+rVV10 single point of a slab in our DFT code, 5 runs (120 to 288 atoms): 51 to 378 s each on 16 vCPUs (AMD EPYC)."]}